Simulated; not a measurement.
{"material": "Fd-3m LiGa(111) on P-3m1 BaMg₂Bi₂(0001)", "family": "metals on semiconductors and insulators", "design": {"substrate": "BaMg2Bi2", "film": "LiGa", "fit": 1}, "method": "One abrupt interface between two stoichiometric slabs in vacuum, at 0 K, with the film strained to the substrate. Indices are on the axes of each space group's standard setting. Each crystal was relaxed beforehand in r²SCAN+rVV10 in VASP. The learned potential PET-MAD ranked its faces and endings, and with D3 chose the arrangement, and but for magnetic metals and some other magnets set the film's thinning and inner displacements and each slab's far face, which DFT holds as they are. r²SCAN+rVV10 in our DFT code (PAW, 480 eV, dipole correction) relaxed up to 6 Å on each side of the interface, and the same atoms of each slab alone, for up to three pairs of endings. The values are those of the pair with the highest work of separation less the cost of its two cuts, which is the potential's less what the bare slabs gain in DFT. Band edges are those of the unstrained bulk crystals in HSE06, plus any spin–orbit shift, lined up by the atoms' potentials in each slab's middle, and followed to the interface along any field there. The spin–orbit shifts of BaMg₂Bi₂ are HSE06's own, on that build. They're how far the whole zone's edges move, against the mean potential, when the coupling is turned on.", "check_against_measurements": {"summary": "The barriers were compared with published measurements on 249 pairs, whatever face was measured and with a pair's two barriers related by its measured gap, and were 0.45 eV off for electrons and 0.53 for holes (root mean square), with the largest misses on wide gaps. Their differences between two substrates under one metal beat predicting none, though for electrons only narrowly without the gaps of over 5 eV, but those between two metals on one substrate didn't: they were 0.44 eV off against 0.38, though 70% of those measured at 0.2 eV or more had the right sign. The works were compared with those of 62 pairs, mostly from liquid drops on ceramics or glass and then raised by 28% (the median by which the solid metals' calculated surface energies exceed their liquids' measured surface tensions), and were 0.76 J/m² too high on average, most of all on nitrides, SiC and diamond, and their differences were worse than predicting none (1.04 against 0.54 J/m²). The dipole is unchecked. Where two metals' barriers were calculated to differ by 0.65 eV or more, the measured difference was typically a third of that, so a ranking of metals is the calculation's, and may not hold in real contacts. The 25 electron barriers that were calculated at 0.6 eV or less, with 1.5 eV or more for holes, were 0.5 eV too low on average. About a fifth of the library was added after this comparison: most of its magnets, ordered alloys and semimetals, every crystal of over 24 atoms, and those with Pr, Nd or a noble gas. Eleven electron barriers with those metals, seven of them Cr's, were then 0.77 eV off, or 0.43 without Cr on BN, which was 2.2 eV too low. Three more were stopped unfinished.", "properties": {"electron barrier": {"bar": "missed, with an error in a change of substrate of 0.63 eV, against a bar of 0.40 and 1.31 for predicting no change", "least_change_taken_as_resolved": "0.65 eV"}, "hole barrier": {"bar": "missed, with an error in a change of substrate of 0.80 eV, against a bar of 0.40 and 1.71 for predicting no change", "least_change_taken_as_resolved": "0.8 eV"}}, "failed": {"a barrier's change between two metals on one substrate": "an error of 0.44 eV, against a bar of 0.40 and 0.38 for predicting no change", "work of separation": "an error in a change of 1.04 J/m², against a bar of 0.45 and 0.54 for predicting no change"}}, "known_limit": "Against measurements of liquid metals on crystals with a gap, this method's works of separation did worse than predicting no change. They are those of ideal, clean faces, and can be many times the measured ones, above all on diamond, SiC and nitrides.", "warnings": ["Nothing tests how far the two crystals would react in time, or whether this interface could be grown. Other faces, endings or oxygen contents can give very different values."], "caution": "Some of these results are doubtful; see the notes after them.", "substrate": {"formula": "BaMg2Bi2", "space_group": "P-3m1", "lattice_lengths_A": [4.86, 4.86, 8.248], "face": "(0001)", "cells_in_the_ending": 1, "outer_planes_before_relaxing": "Mg, Bi at 0.9 Å", "on_the_relaxed_bare_face": "each element's outermost atom lies at a depth of 0.0 Å for Mg, 0.6 Å for Bi and 2.9 Å for Ba", "hse06_gap_eV": 0.49, "r2scan_rvv10_gap_without_spin_orbit_coupling_eV": 1.05, "spin_orbit_coupling_included": true, "bare_ionisation_energy_eV": 3.51, "bare_electron_affinity_eV": 3.02}, "film": {"formula": "LiGa", "space_group": "Fd-3m", "lattice_lengths_A": [6.139, 6.139, 6.139], "face": "(111)", "cells_in_the_ending": 1, "outer_planes_before_relaxing": "Li, Ga at 0.9 Å, Ga at 1.8 Å, Li at 2.7 Å", "on_the_relaxed_bare_face": "each element's outermost atom lies at a depth of 0.0 Å for Li and 1.2 Å for Ga", "note": "The lattice lengths are the unstrained crystal's, and the bare levels the strained film's.", "bare_work_function_eV": 2.95}, "fit": "4 cells of LiGa(111) on 3 of BaMg₂Bi₂(0001), with [1-10] along [1-100], in 61.4 Å² and 109 atoms; the film is strained by −3.0% and −3.0% in the plane and +0.7% along its normal", "values": {"electron_barrier_eV": 0.25, "hole_barrier_eV": 0.24, "work_of_separation_J_per_m2": 0.83, "shortest_distance_across_A": 2.72, "interface_dipole_eV": -0.32}, "standard_errors": {}, "definitions": {"electron_barrier_eV": "The substrate's conduction edge less the Fermi level.", "hole_barrier_eV": "The Fermi level less the substrate's valence edge.", "work_of_separation_J_per_m2": "The energy to part the interface into two relaxed slabs, with the film still strained.", "shortest_distance_across_A": "The shortest distance between an atom of the substrate and one of the film.", "interface_dipole_eV": "How far joining raises the film's levels against the substrate's, from where a common vacuum level puts them."}, "search": ["the learned potential PET-MAD, with D3's dispersion, relaxed 32 placings, and has a work of separation of 0.95 J/m² for this one", "BaMg₂Bi₂ ends, before relaxing and in one cell of its face, in Mg, Bi at 0.9 Å", "LiGa ends, before relaxing and in one cell of its face, in Li, Ga at 0.9 Å, Ga at 1.8 Å, Li at 2.7 Å"], "other_endings": [], "bonding": "shortest distance across 2.72 Å (Li–Mg, the film's atom first); contacts within 1.17 times their covalent radii and 0.7 Å of both atoms' shortest: Li–Mg 9.8 per nm² at 2.72–3.01 Å, Ga–Mg 4.9 per nm² at 2.81 Å, Li–Bi 6.5 per nm² at 3.02–3.05 Å, Ga–Bi 1.6 per nm² at 3.03 Å", "structure": {"cell_A": [[0.0, 8.419, 0.0], [-7.291, -4.209, 0.0], [0.0, 0.0, 51.2]], "symbols": "Mg Bi Ba Bi Mg Mg Bi Ba Bi Mg Mg Bi Ba Bi Mg Mg Bi Ba Bi Mg Mg Bi Ba Bi Mg Mg Bi Ba Bi Mg Mg Bi Ba Bi Mg Mg Bi Ba Bi Mg Mg Bi Ba Bi Mg Li Ga Ga Li Li Ga Ga Li Li Ga Ga Li Li Ga Ga Li Li Ga Ga Li Li Ga Ga Li Li Ga Ga Li Li Ga Ga Li Li Ga Ga Li Li Ga Ga Li Li Ga Ga Li Li Ga Ga Li Li Ga Ga Li Li Ga Ga Li Li Ga Ga Li Li Ga Ga Li", "substrate_atoms": 45, "positions_from_the_learned_potential_A": [[-2.43, 1.41, 6.68], [-4.86, 2.81, 7.23], [-4.86, 0.0, 9.53], [-2.43, 1.4, 11.74], [-4.86, 2.81, 12.67], [-2.43, 1.4, 14.68], [-4.86, 2.81, 15.62], [-4.86, 0.0, 17.8], [-2.43, 1.4, 19.99], [-4.86, 2.81, 20.92], [-2.43, 1.4, 22.93], [-4.86, 2.81, 23.86], [-4.9, 0.1, 26.04], [-2.43, 1.4, 28.2], [-4.56, 3.15, 29.22], [-4.86, -2.8, 6.68], [-0.0, 2.81, 7.23], [-7.29, -4.21, 9.53], [-4.86, -2.81, 11.74], [0.0, 2.81, 12.67], [-4.86, -2.81, 14.68], [0.0, 2.81, 15.62], [0.0, 0.0, 17.8], [-4.86, -2.81, 19.99], [0.0, 2.81, 20.92], [-4.86, -2.81, 22.93], [0.0, 2.81, 23.86], [-0.07, 8.34, 26.05], [-4.86, -2.8, 27.88], [-7.15, -1.84, 29.23], [-0.0, 5.61, 6.68], [-2.43, -1.4, 7.23], [-2.43, 4.21, 9.53], [0.0, 5.61, 11.74], [-2.43, 7.02, 12.67], [0.0, 5.61, 14.68], [-2.43, 7.02, 15.62], [-2.43, 4.21, 17.8], [0.0, 5.61, 19.99], [-2.43, 7.02, 20.92], [0.0, 5.61, 22.93], [-2.43, 7.02, 23.86], [-2.34, 4.18, 26.04], [-0.0, 5.61, 29.0], [-2.88, -1.31, 29.23], [-1.22, 3.51, 44.52], [-6.08, -0.7, 43.43], [-0.0, 5.62, 42.71], [-1.22, 3.51, 41.74], [-6.08, -0.7, 40.79], [-0.0, 5.62, 39.87], [-1.22, 3.51, 39.01], [-6.08, -0.7, 38.11], [-0.0, 5.62, 37.22], [-1.22, 3.51, 36.32], [-6.06, -0.69, 35.45], [-0.0, 5.62, 34.58], [-1.18, 3.47, 33.54], [-5.96, -0.67, 32.74], [-0.0, 5.61, 31.98], [-4.82, 0.85, 30.66], [-1.22, -0.7, 44.52], [-6.08, 3.51, 43.43], [-0.0, 1.41, 42.71], [-1.22, -0.7, 41.74], [-6.08, 3.51, 40.79], [-0.0, 1.41, 39.87], [-1.22, -0.7, 39.01], [-6.08, 3.51, 38.11], [-0.0, 1.41, 37.22], [-1.22, -0.7, 36.32], [-6.09, 3.52, 35.45], [-0.01, 1.41, 34.53], [-1.26, -0.72, 33.53], [-6.16, 3.59, 32.74], [-0.01, 1.62, 31.92], [-4.86, 5.61, 30.9], [-4.87, 1.41, 44.52], [-2.43, 1.41, 43.43], [-3.65, 3.51, 42.71], [-4.86, 1.41, 41.74], [-2.44, 1.41, 40.79], [-3.65, 3.51, 39.87], [-4.86, 1.41, 39.01], [-2.43, 1.41, 38.11], [-3.65, 3.51, 37.22], [-4.86, 1.41, 36.32], [-2.43, 1.41, 35.44], [-3.65, 3.51, 34.52], [-4.85, 1.45, 33.54], [-2.43, 1.4, 32.68], [-3.83, 3.39, 31.92], [-1.72, 3.75, 30.67], [-4.87, -2.8, 44.52], [-2.43, 5.62, 43.43], [-3.65, -0.7, 42.71], [-4.86, -2.8, 41.74], [-2.44, 5.62, 40.79], [-3.65, -0.7, 39.87], [-4.86, -2.8, 39.01], [-2.43, 5.62, 38.11], [-3.65, -0.7, 37.22], [-4.86, -2.8, 36.32], [-2.43, 5.6, 35.45], [-3.65, -0.69, 34.52], [-4.86, 5.61, 33.6], [-2.46, 5.5, 32.74], [-3.45, -0.81, 31.92], [-0.74, -0.39, 30.66]], "relaxed_positions_A": [[-2.43, 1.41, 6.68], [-4.86, 2.81, 7.23], [-4.86, 0.0, 9.53], [-2.43, 1.4, 11.74], [-4.86, 2.81, 12.67], [-2.43, 1.4, 14.68], [-4.86, 2.81, 15.62], [-4.86, 0.0, 17.8], [-2.43, 1.4, 19.99], [-4.86, 2.81, 20.92], [-2.43, 1.4, 22.93], [-4.86, 2.81, 23.86], [-4.89, 0.08, 26.05], [-2.43, 1.4, 28.14], [-4.55, 3.13, 29.23], [-4.86, -2.8, 6.68], [-0.0, 2.81, 7.23], [-7.29, -4.21, 9.53], [-4.86, -2.81, 11.74], [0.0, 2.81, 12.67], [-4.86, -2.81, 14.68], [0.0, 2.81, 15.62], [0.0, 0.0, 17.8], [-4.86, -2.81, 19.99], [0.0, 2.81, 20.92], [-4.86, -2.81, 22.93], [0.0, 2.81, 23.86], [-0.05, 8.36, 26.04], [-4.86, -2.8, 27.88], [-7.16, -1.84, 29.23], [-0.0, 5.61, 6.68], [-2.43, -1.4, 7.23], [-2.43, 4.21, 9.53], [0.0, 5.61, 11.74], [-2.43, 7.02, 12.67], [0.0, 5.61, 14.68], [-2.43, 7.02, 15.62], [-2.43, 4.21, 17.8], [0.0, 5.61, 19.99], [-2.43, 7.02, 20.92], [0.0, 5.61, 22.93], [-2.43, 7.02, 23.86], [-2.35, 4.19, 26.04], [-0.0, 5.62, 28.97], [-2.87, -1.3, 29.24], [-1.22, 3.5, 44.57], [-6.08, -0.71, 43.48], [-0.01, 5.6, 42.75], [-1.22, 3.5, 41.79], [-6.08, -0.71, 40.84], [-0.01, 5.6, 39.92], [-1.22, 3.5, 39.06], [-6.08, -0.71, 38.16], [-0.01, 5.6, 37.27], [-1.22, 3.5, 36.37], [-6.05, -0.67, 35.5], [0.0, 5.61, 34.63], [-1.18, 3.47, 33.57], [-5.98, -0.7, 32.76], [-0.01, 5.62, 32.0], [-4.84, 0.84, 30.68], [-1.22, -0.71, 44.57], [-6.08, 3.5, 43.48], [-0.01, 1.39, 42.75], [-1.22, -0.71, 41.79], [-6.08, 3.5, 40.84], [-0.01, 1.39, 39.92], [-1.22, -0.71, 39.06], [-6.08, 3.5, 38.16], [-0.01, 1.39, 37.27], [-1.22, -0.71, 36.37], [-6.08, 3.54, 35.49], [-0.01, 1.41, 34.56], [-1.27, -0.73, 33.58], [-6.17, 3.57, 32.75], [-0.0, 1.62, 31.93], [-4.86, 5.61, 30.9], [-4.87, 1.4, 44.57], [-2.44, 1.39, 43.48], [-3.65, 3.5, 42.75], [-4.87, 1.39, 41.79], [-2.44, 1.39, 40.84], [-3.65, 3.5, 39.92], [-4.87, 1.39, 39.06], [-2.44, 1.39, 38.16], [-3.65, 3.5, 37.27], [-4.87, 1.39, 36.37], [-2.42, 1.42, 35.49], [-3.64, 3.5, 34.56], [-4.85, 1.44, 33.57], [-2.44, 1.37, 32.68], [-3.82, 3.4, 31.93], [-1.71, 3.77, 30.67], [-4.87, -2.81, 44.57], [-2.44, 5.6, 43.48], [-3.65, -0.71, 42.75], [-4.87, -2.82, 41.79], [-2.44, 5.6, 40.84], [-3.65, -0.71, 39.92], [-4.87, -2.82, 39.06], [-2.44, 5.6, 38.16], [-3.65, -0.71, 37.27], [-4.87, -2.81, 36.37], [-2.42, 5.61, 35.49], [-3.64, -0.69, 34.56], [-4.87, 5.6, 33.67], [-2.49, 5.46, 32.74], [-3.46, -0.8, 31.93], [-0.74, -0.39, 30.66]], "largest_force_eV_per_A": 0.018}, "notes_on_the_results": {"warnings": ["The comparison with measurements had no search of the whole zone, and took every spin–orbit shift from r²SCAN, so it doesn't test how the edges of BaMg₂Bi₂ are found here."]}, "run_times": ["structure search with the learned potential PET-MAD and D3 (109 atoms): 163 s on 16 vCPUs (AMD EPYC).", "r²SCAN+rVV10 potentials and edges of a bulk crystal in our DFT code (5 atoms): 4 s on 16 vCPUs (AMD EPYC).", "HSE06 band edges of a bulk crystal in our DFT code (5 atoms): 9 s on 16 vCPUs (AMD EPYC).", "r²SCAN+rVV10 relaxation of a slab in our DFT code, 3 runs (45 to 109 atoms): 48 to 279 s each on 16 vCPUs (Intel Xeon).", "r²SCAN+rVV10 single point of a slab in our DFT code (109 atoms): 240 s on 60 vCPUs (AMD EPYC).", "r²SCAN+rVV10 single point of a slab in our DFT code, 2 runs (45 to 64 atoms): 97 to 140 s each on 16 vCPUs (Intel Xeon).", "HSE06 band edges of BaMg₂Bi₂, at listed points and over the zone, in our DFT code (5 atoms): 14 s on 16 vCPUs (Intel Xeon).", "HSE06 band edges of BaMg₂Bi₂ over the zone, without and with spin–orbit coupling, each started from r²SCAN, in our DFT code (5 atoms): 392 s on 16 vCPUs (Intel Xeon)."]}